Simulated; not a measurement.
{"series": "Adsorption of SiH4 on fluorinated crystalline oxides", "what_changes": "the oxide", "about": "These values are gathered from the members' own records, and the series may have further members that aren't given here. A pair of members is compared in the methods that have both. The methods disagree on it if two put it in opposite orders, each by more than any stated margin, and it's otherwise too close to tell if one is within that margin. Signs are counted likewise. A percentage is null where the mean size is within the margin. Agreement between methods doesn't show that they're right.", "quantities": [{"quantity": "adsorption energy, in eV", "methods_and_checks": ["Plane-wave PAW DFT, with one adsorbate in a periodic slab's cell. A learned potential proposed the poses, r²SCAN+rVV10 relaxed the best, and the other functionals took its lowest structure, which they relaxed again on metals and left as it was elsewhere, so another form may be lower in them. Each value is for the lowest structure found in which the adsorbate stays whole, counted from the clean slab and the free adsorbate, and is negative for binding. A member that reacted in every start, or in effect in its lowest structure, is missing. Reactions weren't searched for and no barrier was calculated, so a member with no remark on a lower product may be only metastable too. Members can also differ in their cell, as each one's coverage shows, and unlike surfaces in their slab's thickness and in how fully they're ended."], "members": [{"member": "fluorinated MgO(111), with 13.1 bridging F per nm²", "note": "1.1 per nm²; no bond to the surface; its class is unchecked against measurements", "r²SCAN+rVV10": -0.16, "rev-vdW-DF2": -0.15, "RPBE-D3": -0.22, "HSE06-D3": -0.27, "ωB97M-V": -0.18}, {"member": "fluorinated α-Al₂O₃(0001), with 15.3 bridging F per nm²", "note": "0.7 per nm²; no bond to the surface; its class is unchecked against measurements", "r²SCAN+rVV10": -0.16, "rev-vdW-DF2": -0.16, "RPBE-D3": -0.19, "HSE06-D3": -0.23, "ωB97M-V": -0.18}, {"member": "α-cristobalite SiO₂(101) with 4.9 F per nm²", "note": "0.6 per nm²; no bond to the surface; its class is unchecked against measurements", "r²SCAN+rVV10": -0.2, "rev-vdW-DF2": -0.18, "RPBE-D3": -0.19, "HSE06-D3": -0.24, "ωB97M-V": -0.22}, {"member": "fluorinated anatase TiO₂(101), with 5.2 terminal F and 5.2 bridging F per nm²", "note": "0.9 per nm²; no bond to the surface; its class is unchecked against measurements", "r²SCAN+rVV10": -0.19, "rev-vdW-DF2": -0.15, "RPBE-D3": -0.2, "HSE06-D3": -0.26, "ωB97M-V": -0.2}, {"member": "fluorinated wurtzite ZnO(10-10), with 11.9 F per nm²", "note": "0.7 per nm²; H partly bonded to the surface's Zn at 2.08 Å; counted from a metastable form of the clean slab; its class is unchecked against measurements", "r²SCAN+rVV10": -0.37, "rev-vdW-DF2": -0.24, "RPBE-D3": -0.26, "HSE06-D3": -0.34, "ωB97M-V": -0.33}, {"member": "fluorinated β-Ga₂O₃(010), with 2.9 terminal F and 8.7 bridging F per nm²", "note": "0.7 per nm²; H bonded to the surface's Ga at 1.82 Å; counted from a metastable form of the clean slab; its class is unchecked against measurements", "r²SCAN+rVV10": -0.64, "rev-vdW-DF2": -0.53, "RPBE-D3": -0.43, "HSE06-D3": -0.62, "ωB97M-V": -0.59}, {"member": "fluorinated rutile GeO₂(110), with 5.6 terminal F and 5.6 bridging F per nm²", "note": "0.9 per nm²; no bond to the surface; its class is unchecked against measurements; its own record has a doubt", "r²SCAN+rVV10": -0.19, "rev-vdW-DF2": -0.17, "RPBE-D3": -0.17, "HSE06-D3": -0.23, "ωB97M-V": -0.21}, {"member": "fluorinated bixbyite Y₂O₃(111), with 3.1 bridging F per nm²", "note": "0.5 per nm²; Si bonded to the surface's O at 1.80 Å; its class is unchecked against measurements", "r²SCAN+rVV10": -0.67, "rev-vdW-DF2": -0.41, "RPBE-D3": -0.18, "HSE06-D3": -0.79, "ωB97M-V": -0.64}, {"member": "fluorinated monoclinic ZrO₂(-111), with 18.0 F per nm²", "note": "0.8 per nm²; H partly bonded to the surface's Zr at 2.45 Å; counted from a metastable form of the clean slab; its class is unchecked against measurements", "r²SCAN+rVV10": -0.31, "rev-vdW-DF2": -0.23, "RPBE-D3": -0.18, "HSE06-D3": -0.38, "ωB97M-V": -0.34}, {"member": "fluorinated rutile SnO₂(110), with 4.7 terminal F and 4.7 bridging F per nm²", "note": "0.8 per nm²; no bond to the surface; the search also met a lower product of a reaction, at -1.65 eV in r²SCAN+rVV10; that product may have a partly filled band, so its energy may depend more than usual on the coverage; its class is unchecked against measurements; its own record has a doubt", "r²SCAN+rVV10": -0.22, "rev-vdW-DF2": -0.19, "RPBE-D3": -0.18, "HSE06-D3": -0.26, "ωB97M-V": -0.23}, {"member": "fluorinated hexagonal La₂O₃(0001), with 15.0 F per nm²", "note": "0.8 per nm²; H partly bonded to the surface's La at 2.76 Å; counted from a metastable form of the clean slab; its class is unchecked against measurements", "r²SCAN+rVV10": -0.31, "rev-vdW-DF2": -0.24, "RPBE-D3": -0.23, "HSE06-D3": -0.39, "ωB97M-V": -0.33}, {"member": "fluorinated monoclinic HfO₂(-111), with 18.3 F per nm²", "note": "0.8 per nm²; H partly bonded to the surface's Hf at 2.41 Å; counted from a metastable form of the clean slab; its class is unchecked against measurements", "r²SCAN+rVV10": -0.31, "rev-vdW-DF2": -0.22, "RPBE-D3": -0.15, "HSE06-D3": -0.37, "ωB97M-V": -0.34}], "agreement": {"margin": 0.05, "all methods": {"on_each_member's_sign": {"agree": 12, "disagree": 0}, "on_each_pair's_order": {"agree": 15, "disagree": 3, "too_close_to_tell": 48}}, "rev-vdW-DF2 against r²SCAN+rVV10": {"on_each_member's_sign": {"agree": 12, "disagree": 0}, "on_each_pair's_order": {"agree": 37, "disagree": 0, "too_close_to_tell": 29}, "mean_difference": 0.0717, "mean_absolute_difference_as_percent_of_the_mean_size": 23.1, "mean_absolute_difference_in_changes_between_members_as_percent_of_their_mean_size": 41.8}, "RPBE-D3 against r²SCAN+rVV10": {"on_each_member's_sign": {"agree": 12, "disagree": 0}, "on_each_pair's_order": {"agree": 18, "disagree": 2, "too_close_to_tell": 46}, "mean_difference": 0.0958, "mean_absolute_difference_as_percent_of_the_mean_size": 36.2, "mean_absolute_difference_in_changes_between_members_as_percent_of_their_mean_size": 84.4}, "HSE06-D3 against r²SCAN+rVV10": {"on_each_member's_sign": {"agree": 12, "disagree": 0}, "on_each_pair's_order": {"agree": 44, "disagree": 0, "too_close_to_tell": 22}, "mean_difference": -0.0542, "mean_absolute_difference_as_percent_of_the_mean_size": 20.1, "mean_absolute_difference_in_changes_between_members_as_percent_of_their_mean_size": 27.4}, "ωB97M-V against r²SCAN+rVV10": {"on_each_member's_sign": {"agree": 12, "disagree": 0}, "on_each_pair's_order": {"agree": 44, "disagree": 0, "too_close_to_tell": 22}, "mean_difference": -0.005, "mean_absolute_difference_as_percent_of_the_mean_size": 8.0, "mean_absolute_difference_in_changes_between_members_as_percent_of_their_mean_size": 15.9}}}]}